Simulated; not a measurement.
{"step": "SiF3I* → SiF3* + I*", "face": "NbSi₂(10-12)", "method": "r²SCAN+rVV10 single points in two plane-wave PAW programs, our DFT code and VASP 6.6.1 (at 600 eV, mostly on its GW or hard potentials, with real-space projectors and from a rough start in RPBE), on a saddle and the minima on its two sides, as rev-vdW-DF2 made them from a learned potential's path. They share the slab of 87 atoms, the k-mesh and the smearing. Both values are without spin, so that they can be compared. rev-vdW-DF2 found no moment at the saddle, though r²SCAN may have a lower, magnetic state. The minima needn't be the lowest states of the reactants and products, and a star marks what is adsorbed. This tests the programs, and says nothing of the functional's own error.", "bonded": {"before": "I to 1 Nb", "top": "I to 1 Nb", "after": "Si to 1 Si; I to 1 Nb and 1 Si"}, "top_above_the_minimum_before_it_eV": {"our DFT code": 0.173, "VASP": 0.175, "difference": "0.002 eV, 1.1% of their mean size"}, "top_above_the_minimum_after_it_eV": {"our DFT code": 1.425, "VASP": 1.431, "difference": "0.006 eV, 0.4% of their mean size"}, "run_times": ["r²SCAN+rVV10 single point on a slab in our DFT code, with a search for lower electronic states, 3 runs (92 atoms): 143 to 231 s each on 16 vCPUs (AMD EPYC, Intel Xeon)."]}